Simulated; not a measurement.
{"title": "Native point defects in PtAl2", "crystal": {"formula": "PtAl2", "structure": "fluorite", "space group": "Fm-3m (225)", "r²SCAN conventional cell's edges in Å, and its angles": [5.906, 5.906, 5.906, 90.0, 90.0, 90.0]}, "method": "Plane-wave PAW DFT in our DFT code, in a periodic cell of 96 sites, at the perfect crystal's lattice at 0 K, with no spin–orbit coupling or zero-point energy. The learned potential PET-MAD proposed the starting structures, and gives none of the values. Structures and vibrations are r²SCAN's, without spin, with 0.25 eV of Gaussian smearing and k-points about 0.19 Å⁻¹ apart. Energies are single points on an interpolated mesh that is three times as fine, extrapolated from 0.15 eV of smearing to none, each with a search for lower electronic and magnetic states at 0.38 Å⁻¹. PBEsol and RPBE take those structures, scaled to their own volumes of the crystal. The smooth cutoff's middle is 570 eV in r²SCAN and 360 eV in the others. Each energy is corrected to zero pressure, by r²SCAN's stress and bulk modulus.", "lab_check": "This method missed its lab check. The main method differed from the measured values of 12 energies of vacancies' formation and migration by 12% on average; 5 elements' activation energies of self-diffusion by 3% on average; 5 elements' diffusion coefficients at high temperatures by a factor of 6.9 on average (all too low); 7 tracers' activation energies in compounds by 27% on average (5 too high); and 4 tracers' diffusion coefficients in compounds by a factor of 110 on average (all too low). Those are in Al, Co, Cu, Mo, MoSi2, Ni2Si, Ni3Al, NiAl, TiAl and W, and we found no firm value for Ru, Rh or Ir. Only the compounds' tracers were outside our limits. Compounds were taken as exactly stoichiometric, though a slight excess of one element can move their energies by more than these misses.", "our_tests": "In r²SCAN, in five or six crystals of high symmetry, cells of over twice the size moved 24 single defects' formation energies by 2% on average (0.13 eV at most), and 10 vacancies' barriers by 2% (0.08 eV). One of those cells' 9 searches for an interstitial missed its lowest form, by 0.2 eV. Denser k-points moved such energies by under 1% on average, and prefactors by up to threefold. A second search, on another potential, repeated 20 of 20 defects' barriers, and VASP's single points differed on 13 by under 1% on average (0.04 eV at most). A search can still miss a lower form or route. ", "about": "Defects are dilute and in equilibrium, which a real film may be far from at 400 °C or less. All methods take their entropies from r²SCAN's classical harmonic vibrations, with any under 1.0 THz raised to that, and with an even thermal expansion to first order. Electrons' and spins' entropies are left out. A compound's formation energies are effective ones: the slope of the Arrhenius plot of a defect's number at 300 °C, at a fixed composition, which is about zero for the defect that holds an excess. An excess of either element is held in solution, though a real crystal may shed it as another phase. Lengths are in Å, volumes in Å³, charges in e and moments in μB. Bader charges are rough, and are left out where the program found their basins unstable.", "search": "Each unlike site's vacancy or antisite was shaken, and an extra atom was tried in the holes and as dumbbells. DFT relaxed the lowest few of each. A compound's vacancy may fall lower by taking in an atom of the other element, which isn't sought here.", "supercell": [[-11.8111, 0.0, 0.0], [0.0, 0.0, -11.8111], [0.0, -11.8111, 0.0]], "perfect crystal, in r²SCAN": {"Al": {"mean Bader charge": 2.01, "mean Bader volume": 6.7}, "Pt": {"mean Bader charge": -4.03, "mean Bader volume": 38.2}}, "sets of far-apart defects that keep the composition, eV": {"the vacancies of one formula unit": {"r²SCAN": 5.93, "PBEsol": 5.95, "RPBE": 5.19}, "one antisite of each kind": {"r²SCAN": 3.97, "PBEsol": 3.78, "RPBE": 3.6}, "Pt's vacancy and interstitial": {"r²SCAN": 2.3, "PBEsol": 1.95, "RPBE": 2.18}, "Al's vacancy and interstitial": {"r²SCAN": 2.57, "PBEsol": 2.54, "RPBE": 2.36}}, "defects": [{"defect": "Al vacancy", "stoichiometric": {"effective formation energy, eV": {"r²SCAN": 2.07, "PBEsol": 2.18, "RPBE": 1.79}, "log10 of its share of the sites at 400 °C": {"r²SCAN": -15.1, "PBEsol": -16.0, "RPBE": -13.1}}, "0.2 at.% more Al": {"effective formation energy, eV": {"r²SCAN": 2.56, "PBEsol": 2.54, "RPBE": 2.18}, "log10 of its share of the sites at 400 °C": {"r²SCAN": -17.3, "PBEsol": -17.1, "RPBE": -15.3}}, "0.2 at.% more Pt": {"effective formation energy, eV": {"r²SCAN": 1.82, "PBEsol": 2.0, "RPBE": 1.51}, "log10 of its share of the sites at 400 °C": {"r²SCAN": -14.0, "PBEsol": -15.4, "RPBE": -11.7}}, "r²SCAN relaxation volume": -5.2, "in r²SCAN": {"parts": [{"part": "Al vacancy", "neighbours": {"Pt": "4 at 2.55", "Al": "6 at 2.94"}, "neighbours in the perfect cell": {"Pt": "4 at 2.56", "Al": "6 at 2.95"}, "neighbours' mean Bader charges": {"Pt": -3.5, "Al": 1.96}}]}, "structure": {"elements, in order": "Al63Pt32", "positions": [[-7.3791, -4.4263, -4.4264], [-4.429, -7.3818, -7.3818], [-1.4499, -4.4551, -4.4551], [-1.4648, -4.4409, -7.4044], [-10.3349, -1.4766, -4.4347], [-10.3345, -1.4762, -7.382], [-7.4082, -10.3084, -4.4556], [-1.4647, -7.4043, -4.4409], [-10.3345, -4.4347, -1.4759], [-10.3125, -4.4407, -4.441], [-7.395, -1.4764, -1.4765], [-10.3345, -7.3818, -1.4765], [-7.4079, -4.4554, -10.3084], [-7.3936, -4.441, -7.3595], [-4.4292, -1.4763, -4.4422], [-4.4289, -1.4764, -7.3819], [-1.479, -10.3376, -4.4261], [-1.4646, -10.3233, -7.3594], [-10.335, -7.3815, -4.4376], [-7.3937, -7.3592, -4.4408], [-4.429, -4.4419, -1.4763], [-4.4221, -4.4272, -4.4274], [-1.4638, -1.4762, -1.4766], [-1.478, -1.4833, -4.4269], [-10.3345, -10.329, -1.4765], [-10.3572, -10.3229, -4.441], [-7.3878, -7.3819, -1.4766], [-4.4291, -7.3819, -1.4765], [-1.479, -4.4264, -10.3376], [-1.4783, -4.4273, -1.4831], [-10.3349, -1.4762, -10.3291], [-10.3342, -1.4763, -1.4763], [-7.3789, -10.3374, -10.3375], [-1.4646, -7.3598, -10.3227], [-10.3345, -4.4378, -7.3822], [-10.357, -4.4411, -10.323], [-7.3877, -1.4763, -7.3821], [-7.3938, -10.3227, -7.4043], [-4.4291, -7.3819, -4.4348], [-7.38, -1.4696, -4.4273], [-4.4292, -10.3216, -1.4763], [-4.4362, -10.3365, -4.4275], [-1.4708, -7.3819, -1.4762], [-7.3802, -4.427, -1.4696], [-4.4292, -1.4764, -10.3218], [-4.4289, -1.4764, -1.4763], [-1.4503, -10.3086, -10.3088], [-1.4784, -10.3363, -1.4697], [-10.335, -7.3822, -10.3259], [-7.3935, -7.4044, -10.323], [-4.429, -4.4346, -7.3818], [-4.4363, -4.4273, -10.3368], [-1.4709, -1.4763, -7.382], [-1.478, -1.4693, -10.3365], [-10.3345, -10.3261, -7.3816], [-10.3124, -10.3231, -10.3232], [-7.3904, -7.3819, -7.3817], [-7.3802, -10.3366, -1.4833], [-4.4291, -7.3818, -10.3293], [-7.3798, -1.4831, -10.3363], [-4.4292, -10.3292, -7.3818], [-4.4224, -10.3364, -10.3367], [-1.4677, -7.3822, -7.3821], [0.0033, -8.8557, -8.8548], [-5.9022, -8.8609, -8.8608], [-2.9559, -5.9029, -8.8611], [-0.0026, -2.9497, -8.8609], [-2.9556, -8.8612, -5.9027], [0.0028, -5.9085, -5.9089], [-0.0026, -8.8608, -2.9497], [-8.8613, -5.909, -8.8553], [-5.9196, -2.9671, -8.85], [-2.9386, 0.0145, -8.8503], [-8.8617, -8.8547, -5.9085], [-5.9022, -5.9028, -5.9028], [-2.9382, -2.9669, -5.9136], [-0.0026, -0.0034, -5.9028], [-5.9199, -8.8501, -2.9671], [-2.9385, -5.9135, -2.9672], [0.0084, -2.9671, -2.9665], [-2.9385, -8.8501, 0.0144], [-0.0026, -5.9031, -0.003], [-8.8555, -0.0029, -8.8612], [-8.8557, -2.9499, -5.903], [-5.9201, 0.0143, -5.9138], [-8.8558, -5.9025, -2.9499], [-5.9021, -2.9495, -2.9495], [-2.9563, -0.003, -2.9497], [-8.8557, -8.861, -0.0028], [-5.92, -5.9138, 0.0139], [-2.9558, -2.9493, -0.003], [0.0081, 0.0143, 0.0139], [-8.8664, 0.0145, -2.9674], [-8.8663, -2.9669, 0.0148], [-5.9023, -0.0033, -0.0035]]}}, {"defect": "Pt vacancy", "stoichiometric": {"effective formation energy, eV": {"r²SCAN": 1.8, "PBEsol": 1.59, "RPBE": 1.61}, "log10 of its share of the sites at 400 °C": {"r²SCAN": -13.6, "PBEsol": -12.1, "RPBE": -12.3}}, "0.2 at.% more Al": {"effective formation energy, eV": {"r²SCAN": 0.8, "PBEsol": 0.88, "RPBE": 0.83}, "log10 of its share of the sites at 400 °C": {"r²SCAN": -9.3, "PBEsol": -9.9, "RPBE": -7.8}}, "0.2 at.% more Pt": {"effective formation energy, eV": {"r²SCAN": 2.3, "PBEsol": 1.95, "RPBE": 2.18}, "log10 of its share of the sites at 400 °C": {"r²SCAN": -15.8, "PBEsol": -13.2, "RPBE": -15.0}}, "r²SCAN relaxation volume": -3.8, "in r²SCAN": {"parts": [{"part": "Pt vacancy", "neighbours": {"Al": "8 at 2.58"}, "neighbours in the perfect cell": {"Al": "8 at 2.56"}, "neighbours' mean Bader charges": {"Al": 1.72}}]}, "structure": {"elements, in order": "Al64Pt31", "positions": [[-10.3231, -7.3705, -7.3703], [-7.3855, -4.4325, -4.4325], [-4.4352, -7.3845, -7.3842], [-1.4646, -4.4361, -4.4358], [-1.474, -4.423, -7.3846], [-10.3469, -1.4696, -4.4359], [-10.3373, -1.4825, -7.3845], [-7.3885, -10.3229, -4.436], [-1.474, -7.3845, -4.4231], [-10.3466, -4.436, -1.4696], [-10.3468, -4.4358, -4.4361], [-7.3853, -1.4731, -1.4728], [-10.3372, -7.3845, -1.4823], [-7.3888, -4.436, -10.3229], [-7.3888, -4.4359, -7.394], [-4.4257, -1.4731, -4.4325], [-4.4223, -1.4698, -7.3941], [-1.4737, -10.3322, -4.423], [-1.4874, -10.3457, -7.3712], [-10.3374, -7.3845, -4.423], [-7.3888, -7.3941, -4.436], [-4.4259, -4.4326, -1.4729], [-4.4257, -4.4328, -4.4325], [-1.4645, -1.4696, -1.4696], [-1.4645, -1.4698, -4.4358], [-10.3373, -10.3322, -1.4824], [-10.3373, -10.3325, -4.4232], [-7.3888, -7.394, -1.4695], [-4.4225, -7.3943, -1.4696], [-1.474, -4.423, -10.3322], [-1.4645, -4.4358, -1.4697], [-10.3373, -1.4826, -10.3323], [-10.3468, -1.4697, -1.4698], [-7.3758, -10.3321, -10.332], [-1.4871, -7.3713, -10.3454], [-10.3372, -4.423, -7.3846], [-10.3374, -4.4232, -10.3321], [-7.3887, -1.4694, -7.3942], [-7.3759, -10.3323, -7.3844], [-4.4223, -7.394, -4.436], [-7.3853, -1.4729, -4.4327], [-4.4225, -10.3227, -1.4696], [-4.4223, -10.3227, -4.4359], [-1.4738, -7.3847, -1.4824], [-7.3854, -4.4327, -1.4728], [-4.4226, -1.4697, -10.3228], [-4.4258, -1.4728, -1.4728], [-1.4866, -10.3451, -10.345], [-1.4738, -10.3324, -1.4824], [-10.3235, -7.3708, -10.3461], [-7.3759, -7.3846, -10.3322], [-4.4223, -4.4361, -7.3939], [-4.4226, -4.4358, -10.3228], [-1.4741, -1.4826, -7.3846], [-1.4739, -1.4823, -10.3322], [-10.3239, -10.3458, -7.3711], [-10.3245, -10.3453, -10.3452], [-7.3759, -7.3846, -7.3845], [-7.3886, -10.3227, -1.4696], [-4.4353, -7.3846, -10.3322], [-7.3886, -1.4698, -10.3226], [-4.4353, -10.3321, -7.3845], [-4.4353, -10.3323, -10.3321], [-1.4879, -7.3705, -7.3706], [-5.9055, -8.8583, -8.8582], [-2.9238, -5.9347, -8.8588], [-0.0001, -2.9527, -8.8584], [-2.9238, -8.8584, -5.9346], [-0.0001, -5.9343, -5.9344], [0.0, -8.8585, -2.9527], [-8.8874, -5.9346, -8.8584], [-5.9055, -2.9529, -8.8583], [-2.9239, 0.0292, -8.8587], [-8.8873, -8.8588, -5.9345], [-5.9056, -5.9068, -5.9068], [-2.9516, -2.9527, -5.9069], [-0.0001, 0.0287, -5.9347], [-5.9055, -8.8584, -2.9528], [-2.9516, -5.9071, -2.9523], [-0.0001, -2.953, -2.9527], [-2.9237, -8.8587, 0.0292], [-0.0002, -5.9347, 0.0289], [-8.8874, 0.029, -8.8585], [-8.8595, -2.9525, -5.907], [-5.9052, 0.0011, -5.907], [-8.8597, -5.9069, -2.9527], [-5.9055, -2.9528, -2.9527], [-2.9515, 0.0013, -2.9526], [-8.8873, -8.8586, 0.0291], [-5.9054, -5.907, 0.0013], [-2.9516, -2.9526, 0.0014], [-0.0003, 0.0289, 0.029], [-8.8595, 0.0012, -2.9526], [-8.8597, -2.9528, 0.0014], [-5.9056, 0.0013, 0.0014]]}}, {"defect": "Al on Pt's site", "stoichiometric": {"effective formation energy, eV": {"r²SCAN": 1.3, "PBEsol": 1.13, "RPBE": 1.13}, "log10 of its share of the sites at 400 °C": {"r²SCAN": -10.9, "PBEsol": -9.6, "RPBE": -9.6}}, "0.2 at.% more Al": {"effective formation energy, eV": {"r²SCAN": -0.19, "PBEsol": 0.05, "RPBE": -0.05}, "log10 of its share of the sites at 400 °C": {"r²SCAN": -4.4, "PBEsol": -6.4, "RPBE": -2.9}}, "0.2 at.% more Pt": {"effective formation energy, eV": {"r²SCAN": 2.05, "PBEsol": 1.66, "RPBE": 1.99}, "log10 of its share of the sites at 400 °C": {"r²SCAN": -14.1, "PBEsol": -11.3, "RPBE": -13.6}}, "r²SCAN relaxation volume": 5.0, "in r²SCAN": {"parts": [{"part": "Al on Pt's site", "neighbours": {"Al": "8 at 2.65"}, "Bader charge": -1.9, "Bader volume": 28.6}]}, "structure": {"elements, in order": "Al65Pt31", "positions": [[-10.2838, -7.3312, -7.331], [-7.3805, -4.4275, -4.4275], [-4.4369, -7.3805, -7.3809], [-1.4757, -4.4277, -4.4278], [-1.4776, -4.4215, -7.3807], [-10.3355, -1.4777, -4.4275], [-10.3336, -1.4844, -7.3807], [-7.3804, -10.3338, -4.4276], [-1.4774, -7.3808, -4.4214], [-10.3356, -4.4276, -1.4777], [-10.3354, -4.4276, -4.4278], [-7.3805, -1.4778, -1.4778], [-10.3336, -7.3809, -1.4842], [-7.3806, -4.4276, -10.3341], [-7.3805, -4.4275, -7.3826], [-4.4305, -1.4778, -4.4276], [-4.4306, -1.4778, -7.3827], [-1.4777, -10.3357, -4.4213], [-1.5277, -10.386, -7.3305], [-10.3335, -7.3807, -4.4213], [-7.3805, -7.3826, -4.4275], [-4.4308, -4.4275, -1.478], [-4.4308, -4.4276, -4.4275], [-1.4755, -1.4778, -1.4779], [-1.4755, -1.4777, -4.4277], [-10.3333, -10.3358, -1.4842], [-10.3335, -10.3361, -4.4212], [-7.3805, -7.3827, -1.4779], [-4.4305, -7.3826, -1.4776], [-1.4775, -4.4215, -10.336], [-1.4757, -4.4277, -1.4777], [-10.3335, -1.4845, -10.336], [-10.3356, -1.4778, -1.478], [-7.3739, -10.3359, -10.3359], [-1.5268, -7.3313, -10.3851], [-10.3334, -4.4215, -7.3807], [-10.3335, -4.4214, -10.3358], [-7.3803, -1.4777, -7.3827], [-7.374, -10.3361, -7.3807], [-4.4307, -7.3826, -4.4277], [-7.3805, -1.4777, -4.4278], [-4.4304, -10.3337, -1.4777], [-4.4305, -10.3339, -4.4276], [-1.4774, -7.3808, -1.4841], [-7.3804, -4.4275, -1.4779], [-4.4307, -1.4776, -10.3339], [-4.4306, -1.4778, -1.4778], [-1.5274, -10.3859, -10.3858], [-1.4776, -10.3359, -1.4842], [-10.2837, -7.331, -10.3856], [-7.374, -7.3807, -10.3356], [-4.4306, -4.4277, -7.3825], [-4.4304, -4.4277, -10.334], [-1.4776, -1.4844, -7.3808], [-1.4777, -1.4844, -10.3357], [-10.2833, -10.3859, -7.3305], [-10.2834, -10.3861, -10.3861], [-7.3741, -7.3809, -7.3808], [-7.3805, -10.3338, -1.4778], [-4.4368, -7.3808, -10.3359], [-7.3804, -1.4778, -10.3339], [-4.437, -10.3357, -7.3807], [-4.437, -10.3359, -10.336], [-1.5268, -7.3313, -7.3312], [0.0005, -8.8596, -8.8582], [-5.9055, -8.8584, -8.8583], [-2.96, -5.8982, -8.8583], [0.0, -2.953, -8.8583], [-2.9603, -8.8581, -5.8982], [0.0, -5.8981, -5.8982], [0.0001, -8.8585, -2.9528], [-8.8508, -5.8981, -8.8582], [-5.9054, -2.9529, -8.8583], [-2.9603, -0.0073, -8.8583], [-8.8507, -8.8585, -5.8979], [-5.9058, -5.901, -5.901], [-2.9573, -2.9527, -5.9009], [-0.0001, -0.0075, -5.898], [-5.9054, -8.8584, -2.9528], [-2.9572, -5.9011, -2.9528], [0.0, -2.9528, -2.9529], [-2.9598, -8.8584, -0.0071], [0.0001, -5.8984, -0.0073], [-8.8509, -0.0077, -8.8583], [-8.8538, -2.9525, -5.901], [-5.9055, -0.0045, -5.9009], [-8.8539, -5.9009, -2.9526], [-5.9056, -2.9524, -2.9528], [-2.9573, -0.0045, -2.9526], [-8.8508, -8.8583, -0.0072], [-5.9055, -5.9009, -0.0044], [-2.9574, -2.9526, -0.0045], [0.0, -0.0076, -0.0075], [-8.8537, -0.0045, -2.9527], [-8.8539, -2.9526, -0.0047], [-5.9055, -0.0045, -0.0048]]}}, {"defect": "Pt on Al's site", "stoichiometric": {"effective formation energy, eV": {"r²SCAN": 2.67, "PBEsol": 2.65, "RPBE": 2.47}, "log10 of its share of the sites at 400 °C": {"r²SCAN": -19.3, "PBEsol": -19.2, "RPBE": -17.8}}, "0.2 at.% more Al": {"effective formation energy, eV": {"r²SCAN": 4.16, "PBEsol": 3.73, "RPBE": 3.65}, "log10 of its share of the sites at 400 °C": {"r²SCAN": -25.8, "PBEsol": -22.5, "RPBE": -24.5}}, "0.2 at.% more Pt": {"effective formation energy, eV": {"r²SCAN": 1.92, "PBEsol": 2.12, "RPBE": 1.61}, "log10 of its share of the sites at 400 °C": {"r²SCAN": -16.1, "PBEsol": -17.5, "RPBE": -13.8}}, "r²SCAN relaxation volume": 0.8, "in r²SCAN": {"parts": [{"part": "Pt on Al's site", "neighbours": {"Pt": "4 at 2.65", "Al": "6 at 2.91"}, "Bader charge": -0.76, "Bader volume": 23.0}]}, "structure": {"elements, in order": "Al63Pt33", "positions": [[-7.394, -4.4411, -4.4409], [-4.4294, -7.3821, -7.3817], [-1.4851, -4.4206, -4.4212], [-1.4921, -4.4136, -7.3795], [-10.3349, -1.4768, -4.4355], [-10.3347, -1.4763, -7.382], [-7.3721, -10.345, -4.4184], [-1.4921, -7.3802, -4.414], [-10.3349, -4.4357, -1.4765], [-10.3369, -4.4139, -4.4144], [-7.3657, -1.4766, -1.4762], [-10.3348, -7.3818, -1.4768], [-7.3718, -4.4189, -10.3452], [-7.3657, -4.413, -7.3839], [-4.4291, -1.4764, -4.4135], [-4.4293, -1.4762, -7.3818], [-1.4647, -10.3232, -4.4406], [-1.4924, -10.3506, -7.3838], [-10.3342, -7.3822, -4.4763], [-7.3661, -7.3842, -4.4127], [-4.4286, -4.4137, -1.4767], [-4.4343, -4.4386, -4.4384], [-1.4912, -1.4766, -1.4766], [-1.4672, -1.4713, -4.4381], [-10.3348, -10.3283, -1.476], [-10.3325, -10.3511, -4.4127], [-7.3884, -7.3818, -1.4763], [-4.4285, -7.3819, -1.4764], [-1.4649, -4.4409, -10.3228], [-1.4674, -4.4384, -1.4713], [-10.335, -1.4762, -10.3283], [-10.3361, -1.4767, -1.4761], [-7.394, -10.3228, -10.3229], [-1.4925, -7.3838, -10.3502], [-10.3343, -4.4758, -7.382], [-10.333, -4.4127, -10.3511], [-7.3883, -1.4763, -7.3821], [-7.3659, -10.3511, -7.3798], [-4.4294, -7.382, -4.4354], [-7.3909, -1.4818, -4.4376], [-4.4287, -10.3502, -1.4763], [-4.4241, -10.3262, -4.4375], [-1.4699, -7.382, -1.4762], [-7.3908, -4.438, -1.4817], [-4.4291, -1.4764, -10.3505], [-4.4293, -1.4766, -1.4761], [-1.4856, -10.3435, -10.3433], [-1.4674, -10.3256, -1.4817], [-10.3347, -7.3818, -10.2875], [-7.3659, -7.3795, -10.3508], [-4.4296, -4.4355, -7.3816], [-4.4239, -4.4378, -10.3261], [-1.4701, -1.4763, -7.3818], [-1.4675, -1.4815, -10.3254], [-10.3344, -10.2877, -7.3818], [-10.337, -10.3502, -10.3503], [-7.4305, -7.3819, -7.382], [-7.3913, -10.3258, -1.4709], [-4.4291, -7.382, -10.3282], [-7.3908, -1.4711, -10.3258], [-4.4297, -10.3285, -7.3819], [-4.4344, -10.3253, -10.3253], [-1.4313, -7.3822, -7.3821], [-0.0516, -8.9091, -8.9088], [-5.9178, -8.8492, -8.8493], [-2.9418, -5.9139, -8.8494], [0.0087, -2.9645, -8.8493], [-2.9417, -8.8502, -5.9139], [-0.0507, -5.8558, -5.856], [0.0089, -8.8493, -2.9648], [-8.8063, -5.8525, -8.9111], [-5.8964, -2.9437, -8.8611], [-2.962, -0.0089, -8.8611], [-8.8062, -8.911, -5.8529], [-5.918, -5.9149, -5.9144], [-2.9618, -2.9436, -5.9027], [0.009, 0.012, -5.9143], [-5.8963, -8.8611, -2.9432], [-2.9611, -5.9029, -2.9444], [-0.0028, -2.9448, -2.9445], [-2.9614, -8.8611, -0.0087], [0.0087, -5.9146, 0.0121], [-8.8672, 0.0115, -8.8497], [-8.8669, -2.9642, -5.9145], [-5.8967, -0.0091, -5.9024], [-8.8675, -5.9141, -2.9645], [-5.9111, -2.959, -2.9588], [-2.9467, 0.0055, -2.9583], [-8.8674, -8.8492, 0.0118], [-5.8962, -5.9029, -0.0093], [-2.9465, -2.9584, 0.0056], [-0.0033, -0.0084, -0.0085], [-8.856, -0.0098, -2.9429], [-8.8557, -2.9434, -0.0093], [-5.9113, 0.0063, 0.0061], [-10.3317, -7.3825, -7.3833]]}}, {"defect": "Al interstitial", "stoichiometric": {"effective formation energy, eV": {"r²SCAN": 0.5, "PBEsol": 0.36, "RPBE": 0.57}, "log10 of its share of the sites at 400 °C": {"r²SCAN": -4.4, "PBEsol": -3.3, "RPBE": -4.9}}, "0.2 at.% more Al": {"effective formation energy, eV": {"r²SCAN": 0.01, "PBEsol": 0.0, "RPBE": 0.18}, "log10 of its share of the sites at 400 °C": {"r²SCAN": -2.2, "PBEsol": -2.2, "RPBE": -2.7}}, "0.2 at.% more Pt": {"effective formation energy, eV": {"r²SCAN": 0.75, "PBEsol": 0.54, "RPBE": 0.86}, "log10 of its share of the sites at 400 °C": {"r²SCAN": -5.5, "PBEsol": -3.9, "RPBE": -6.2}}, "r²SCAN relaxation volume": 6.5, "in r²SCAN": {"parts": [{"part": "Al interstitial", "neighbours": {"Al": "8 at 2.71", "Pt": "6 at 2.87"}, "Bader charge": 1.71, "Bader volume": 7.0}]}, "structure": {"elements, in order": "Al65Pt32", "positions": [[-10.423, -7.2939, -7.2936], [-7.3936, -4.4255, -4.4254], [-4.4321, -7.3904, -7.3899], [-1.493, -4.4126, -4.4125], [-1.4801, -4.4252, -7.3937], [-10.3232, -1.4804, -4.4256], [-10.3263, -1.4733, -7.3901], [-7.3902, -10.3265, -4.4313], [-1.4803, -7.3935, -4.4254], [-10.3228, -4.4251, -1.4804], [-10.3228, -4.4252, -4.4253], [-7.3934, -1.4804, -1.4801], [-10.3267, -7.3897, -1.4738], [-7.3897, -4.4321, -10.3264], [-7.39, -4.4323, -7.3903], [-4.4121, -1.4933, -4.4121], [-4.4251, -1.4803, -7.3932], [-1.4801, -10.3229, -4.4252], [-1.4738, -10.3265, -7.3901], [-10.3265, -7.39, -4.432], [-7.3898, -7.3903, -4.4316], [-4.4124, -4.4126, -1.493], [-4.4124, -4.4127, -4.4125], [-1.493, -1.4931, -1.493], [-1.4928, -1.4929, -4.4125], [-10.3268, -10.3269, -1.4742], [-10.3267, -10.3268, -4.4318], [-7.3898, -7.3901, -1.4739], [-4.4252, -7.3935, -1.48], [-1.4801, -4.4251, -10.3226], [-1.4931, -4.4124, -1.493], [-10.3264, -1.4733, -10.3266], [-10.3231, -1.4805, -1.4802], [-7.2934, -10.4232, -10.4243], [-1.4737, -7.3898, -10.3268], [-10.3262, -4.4325, -7.3902], [-10.3262, -4.4323, -10.3267], [-7.3905, -1.4735, -7.3903], [-7.2931, -10.4238, -7.2923], [-4.4254, -7.3935, -4.4254], [-7.3935, -1.4805, -4.4254], [-4.4251, -10.3232, -1.48], [-4.4252, -10.3232, -4.4251], [-1.4804, -7.3935, -1.4801], [-7.3934, -4.4253, -1.4802], [-4.4253, -1.4803, -10.323], [-4.4123, -1.4931, -1.4929], [-1.4738, -10.3267, -10.3266], [-1.4804, -10.3229, -1.4802], [-10.423, -7.2943, -10.4236], [-7.2936, -7.2941, -10.4241], [-4.4251, -4.4254, -7.3935], [-4.4252, -4.4253, -10.3228], [-1.48, -1.4804, -7.3935], [-1.48, -1.4804, -10.3229], [-10.424, -10.4223, -7.2933], [-10.424, -10.4225, -10.4239], [-7.2938, -7.2937, -7.2928], [-7.3901, -10.3269, -1.4742], [-4.4322, -7.3904, -10.3262], [-7.3901, -1.4734, -10.3261], [-4.4318, -10.3265, -7.3901], [-4.4319, -10.3267, -10.3259], [-1.4737, -7.3897, -7.3898], [2.9539, 2.9509, 2.9527], [0.0862, -8.8577, -8.8584], [-5.9931, -8.8588, -8.8577], [-2.9527, -5.9203, -8.8583], [0.0151, -2.9528, -8.8581], [-2.9527, -8.8584, -5.9199], [-0.0341, -5.871, -5.8712], [0.0144, -8.8579, -2.9526], [-8.8581, -5.9933, -8.8589], [-5.9198, -2.9526, -8.8579], [-2.9525, 0.014, -8.8582], [-8.8585, -8.8589, -5.9917], [-5.8712, -5.8711, -5.8713], [-2.9526, -2.953, -5.9143], [-0.0344, -0.0341, -5.8713], [-5.9195, -8.8582, -2.9525], [-2.9526, -5.9147, -2.9528], [0.0088, -2.9528, -2.9528], [-2.9528, -8.8585, 0.0148], [-0.0343, -5.8708, -0.0344], [-8.8588, 0.0877, -8.8583], [-8.8583, -2.953, -5.9202], [-5.8709, -0.0346, -5.8707], [-8.8582, -5.9202, -2.9529], [-5.9143, -2.9529, -2.9527], [-2.9526, 0.0089, -2.9527], [-8.8587, -8.8588, 0.0854], [-5.8709, -5.8711, -0.0343], [-2.9526, -2.9529, 0.009], [-0.0345, -0.0344, -0.0345], [-8.8584, 0.0138, -2.953], [-8.8581, -2.9529, 0.0147], [-5.871, -0.0344, -0.0344]]}}, {"defect": "Pt interstitial", "stoichiometric": {"effective formation energy, eV": {"r²SCAN": 0.5, "PBEsol": 0.36, "RPBE": 0.57}, "log10 of its share of the sites at 400 °C": {"r²SCAN": -4.7, "PBEsol": -3.6, "RPBE": -5.2}}, "0.2 at.% more Al": {"effective formation energy, eV": {"r²SCAN": 1.49, "PBEsol": 1.08, "RPBE": 1.36}, "log10 of its share of the sites at 400 °C": {"r²SCAN": -9.0, "PBEsol": -5.8, "RPBE": -9.7}}, "0.2 at.% more Pt": {"effective formation energy, eV": {"r²SCAN": 0.0, "PBEsol": 0.0, "RPBE": 0.0}, "log10 of its share of the sites at 400 °C": {"r²SCAN": -2.5, "PBEsol": -2.5, "RPBE": -2.5}}, "r²SCAN relaxation volume": 5.2, "in r²SCAN": {"parts": [{"part": "Pt interstitial", "neighbours": {"Al": "8 at 2.66", "Pt": "6 at 2.92"}, "Bader charge": -1.74, "Bader volume": 21.3}]}, "structure": {"elements, in order": "Al64Pt33", "positions": [[-10.3934, -7.324, -7.3233], [-7.3879, -4.423, -4.4232], [-4.4232, -7.3897, -7.3902], [-1.483, -4.4221, -4.4218], [-1.4822, -4.423, -7.3882], [-10.3293, -1.4818, -4.4232], [-10.3263, -1.4821, -7.3904], [-7.3901, -10.3262, -4.4235], [-1.482, -7.3882, -4.4232], [-10.3295, -4.4235, -1.4822], [-10.3298, -4.4231, -4.4238], [-7.388, -1.4826, -1.482], [-10.3271, -7.3901, -1.4828], [-7.3905, -4.4234, -10.3266], [-7.3904, -4.4231, -7.3899], [-4.4215, -1.4837, -4.4215], [-4.4232, -1.4828, -7.3877], [-1.4826, -10.3293, -4.4233], [-1.4833, -10.3273, -7.3902], [-10.3268, -7.3907, -4.424], [-7.3904, -7.3898, -4.4236], [-4.4218, -4.4222, -1.4836], [-4.4217, -4.4219, -4.4214], [-1.4828, -1.4832, -1.4827], [-1.4832, -1.4831, -4.4218], [-10.3261, -10.3266, -1.4823], [-10.3262, -10.3269, -4.4237], [-7.3904, -7.3894, -1.4832], [-4.4232, -7.3872, -1.4825], [-1.4818, -4.4233, -10.3288], [-1.4828, -4.4224, -1.4829], [-10.3259, -1.4821, -10.3267], [-10.329, -1.482, -1.4819], [-7.3227, -10.3924, -10.3931], [-1.4824, -7.3908, -10.3263], [-10.3268, -4.4232, -7.3902], [-10.3268, -4.4235, -10.3264], [-7.3898, -1.4826, -7.3902], [-7.3228, -10.3927, -7.3234], [-4.423, -7.3872, -4.4233], [-7.3877, -1.4823, -4.4231], [-4.4236, -10.3288, -1.4823], [-4.4234, -10.3294, -4.4229], [-1.4818, -7.3882, -1.4825], [-7.3879, -4.4234, -1.4829], [-4.4237, -1.4826, -10.3294], [-4.422, -1.4837, -1.4829], [-1.4829, -10.3266, -10.3268], [-1.4823, -10.3288, -1.4819], [-10.3936, -7.3238, -10.3927], [-7.3231, -7.323, -10.3926], [-4.4227, -4.4231, -7.3876], [-4.4232, -4.4234, -10.3296], [-1.4829, -1.4825, -7.3882], [-1.4822, -1.4821, -10.3291], [-10.3922, -10.3937, -7.3231], [-10.3923, -10.3934, -10.3933], [-7.3237, -7.3234, -7.323], [-7.3898, -10.3263, -1.4826], [-4.4234, -7.3901, -10.3264], [-7.39, -1.4826, -10.3267], [-4.4235, -10.3263, -7.3902], [-4.4239, -10.3259, -10.3266], [-1.4827, -7.3904, -7.3904], [0.0341, -8.8597, -8.8577], [-5.9398, -8.8574, -8.8576], [-2.9527, -5.9115, -8.8587], [0.0066, -2.9521, -8.8585], [-2.9531, -8.8584, -5.9115], [-0.0182, -5.8881, -5.8885], [0.0065, -8.8592, -2.953], [-8.8583, -5.9401, -8.8578], [-5.9115, -2.9535, -8.8585], [-2.9539, 0.0061, -8.859], [-8.8579, -8.8584, -5.9401], [-5.8875, -5.8871, -5.8878], [-2.9524, -2.9529, -5.903], [-0.0182, -0.0176, -5.8888], [-5.9115, -8.8579, -2.9531], [-2.952, -5.9035, -2.9527], [-0.002, -2.9525, -2.9525], [-2.9532, -8.858, 0.0059], [-0.0173, -5.8888, -0.0171], [-8.857, 0.0345, -8.8582], [-8.8587, -2.9524, -5.9115], [-5.8875, -0.0183, -5.8878], [-8.8594, -5.9116, -2.9536], [-5.9035, -2.9526, -2.9525], [-2.9527, -0.0022, -2.952], [-8.8577, -8.8572, 0.034], [-5.8883, -5.8879, -0.018], [-2.9524, -2.953, -0.0021], [-0.0173, -0.0167, -0.0169], [-8.8581, 0.0061, -2.9527], [-8.8586, -2.9535, 0.0061], [-5.8884, -0.0176, -0.0178], [2.9521, 2.9529, 2.9517]]}}], "run_times": ["r²SCAN relaxation of the crystal, and its stresses in each functional, in our DFT code (3 atoms): 39 s on 16 vCPUs (AMD EPYC).", "r²SCAN relaxation in our DFT code, 7 runs (95 to 97 atoms): 9 to 14 s each on one H200.", "r²SCAN single point, with a search for lower electronic states, in our DFT code, 7 runs (95 to 97 atoms): 14 to 18 s each on one H200.", "PBEsol single point, with a search for lower electronic states, in our DFT code, 7 runs (95 to 97 atoms): 10 to 13 s each on one H200.", "RPBE single point, with a search for lower electronic states, in our DFT code, 7 runs (95 to 97 atoms): 10 to 14 s each on one H200.", "r²SCAN vibrations in our DFT code, 8 runs (95 to 97 atoms): 13 to 78 s each on one H200.", "search for forms on a learned potential, 6 runs (95 to 97 atoms): 19 to 69 s each on 16 vCPUs (AMD EPYC, Intel Xeon).", "r²SCAN single points on proposed structures in our DFT code, 6 runs (95 to 97 atoms): 7 to 11 s each on one H200."]}